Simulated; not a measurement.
{"material": "P-42₁m BaS₃(100) on I4₁/amd ZrSiO₄(100)", "family": "junctions of semiconductors and insulators", "design": {"substrate": "ZrSiO4", "film": "BaS3", "fit": 1}, "method": "One abrupt interface between two stoichiometric slabs in vacuum, at 0 K, with the film strained to the substrate. Indices are on the axes of each space group's standard setting. Each crystal was relaxed beforehand in r²SCAN+rVV10 in VASP. The learned potential PET-MAD ranked its faces and endings, and with D3 chose the arrangement, and but for magnetic metals and some other magnets set the film's thinning and inner displacements and each slab's far face, which DFT holds as they are. r²SCAN+rVV10 in our DFT code (PAW, 480 eV, dipole correction) relaxed up to 6 Å on each side of the interface, and the same atoms of each slab alone, for up to three pairs of endings. The values are those of the pair with the highest work of separation less the cost of its two cuts, which is the potential's less what the bare slabs gain in DFT. Band edges are those of the unstrained bulk crystals in HSE06, plus any spin–orbit shift from r²SCAN in VASP, lined up by the atoms' potentials in each slab's middle, and followed to the interface along any field there.", "check_against_measurements": {"summary": "The valence offsets were compared with published measurements on 103 pairs, whatever face was measured, and the conduction offsets on 40, many of them derived from measured gaps. They were 0.91 and 0.93 eV off (root mean square). Half of the valence offsets were within 0.38 eV, but 19 missed by over 1 eV, and the worst by 3.9 eV. Sorted afterwards, those with a face that is said to be made neutral by a partly filled plane, or with a warning of a field, did no better than predicting no change, and those with a gap of over 6 eV were about 1.2 eV off. The work and the dipole are unchecked. About a fifth of the library was added after this comparison: most of its magnets, ordered alloys and semimetals, every crystal of over 24 atoms, and those with Pr, Nd or a noble gas.", "properties": {"valence offset": {"bar": "missed, with a mean error in a change of 0.92 eV, against a bar of 0.35 and 1.76 for predicting no change", "least_change_taken_as_resolved": "0.95 eV"}, "conduction offset": {"bar": "missed, with a mean error in a change of 0.70 eV, against a bar of 0.35 and 1.42 for predicting no change", "least_change_taken_as_resolved": "0.95 eV"}}}, "warnings": ["Nothing tests how far the two crystals would react in time, or whether this interface could be grown. Other faces, endings or oxygen contents can give very different values."], "substrate": {"formula": "ZrSiO4", "space_group": "I4_1/amd", "lattice_lengths_A": [6.605, 6.605, 5.99], "face": "(100)", "cells_in_the_ending": 1, "outer_planes_before_relaxing": "O₂, Zr₂Si₂O₄ at 1.2 Å, O₂ at 2.4 Å", "on_the_relaxed_bare_face": "each element's outermost atom lies at a depth of 0.0 Å for O, 1.1 Å for Si and 1.2 Å for Zr", "hse06_gap_eV": 6.49, "r2scan_rvv10_gap_without_spin_orbit_coupling_eV": 5.27, "spin_orbit_coupling_included": true, "bare_ionisation_energy_eV": 9.0, "bare_electron_affinity_eV": 2.51}, "film": {"formula": "BaS3", "space_group": "P-42_1m", "lattice_lengths_A": [6.869, 6.869, 4.164], "face": "(100)", "cells_in_the_ending": 1, "outer_planes_before_relaxing": "S, BaS at 1.2 Å, S at 2.5 Å", "on_the_relaxed_bare_face": "each element's outermost atom lies at a depth of 0.0 Å for S and 1.5 Å for Ba", "note": "The lattice lengths are the unstrained crystal's, and the bare levels the strained film's.", "hse06_gap_eV": 2.45, "r2scan_rvv10_gap_without_spin_orbit_coupling_eV": 1.77, "spin_orbit_coupling_included": true, "bare_ionisation_energy_eV": 5.9, "bare_electron_affinity_eV": 3.44}, "fit": "3 cells of BaS₃(100) on 2 of ZrSiO₄(100), with [010] along [010], in 79.1 Å² and 216 atoms; the film is strained by −3.8% and −4.1% in the plane and +4.3% along its normal", "values": {"valence_offset_eV": 2.93, "conduction_offset_eV": -1.11, "work_of_separation_J_per_m2": 0.49, "shortest_distance_across_A": 2.4, "interface_dipole_eV": -0.18, "alignment": "straddling (type I), with the lower conduction edge in BaS₃ and the higher valence edge in BaS₃"}, "standard_errors": {}, "definitions": {"valence_offset_eV": "The film's valence edge less the substrate's.", "conduction_offset_eV": "The film's conduction edge less the substrate's.", "work_of_separation_J_per_m2": "The energy to part the interface into two relaxed slabs, with the film still strained.", "shortest_distance_across_A": "The shortest distance between an atom of the substrate and one of the film.", "interface_dipole_eV": "How far joining raises the film's levels against the substrate's, from where a common vacuum level puts them."}, "search": ["the learned potential PET-MAD, with D3's dispersion, relaxed 32 placings, and has a work of separation of 0.56 J/m² for this one", "ZrSiO₄ ends, before relaxing and in one cell of its face, in O₂, Zr₂Si₂O₄ at 1.2 Å, O₂ at 2.4 Å", "BaS₃ ends, before relaxing and in one cell of its face, in S, BaS at 1.2 Å, S at 2.5 Å"], "other_endings": [], "bonding": "shortest distance across 2.40 Å (S–O, the film's atom first); contacts within 1.17 times their covalent radii and 0.7 Å of both atoms' shortest: Ba–O 2.5 per nm² at 2.73–2.80 Å, S–Zr 2.5 per nm² at 2.78–2.84 Å", "structure": {"cell_A": [[0.0, 6.605, 0.0], [-11.979, 0.0, 0.0], [0.0, 0.0, 56.0]], "symbols": "O O Zr Zr Si Si O O O O O O O O Zr Zr Si Si O O O O O O O O Zr Zr Si Si O O O O O O O O Zr Zr Si Si O O O O O O O O Zr Zr Si Si O O O O O O O O Zr Zr Si Si O O O O O O O O Zr Zr Si Si O O O O O O O O Zr Zr Si Si O O O O O O O O Zr Zr Si Si O O O O O O O O Zr Zr Si Si O O O O O O O O Zr Zr Si Si O O O O O O O O Zr Zr Si Si O O O O O O S Ba S S S Ba S S S Ba S S S Ba S S S Ba S S S Ba S S S Ba S S S Ba S S S Ba S S S Ba S S S Ba S S S Ba S S S Ba S S S Ba S S S Ba S S S Ba S S S Ba S S S Ba S S", "substrate_atoms": 144, "positions_from_the_learned_potential_A": [[-1.24, 3.3, 7.47], [-0.26, 6.6, 7.46], [-4.56, 6.6, 8.68], [-2.92, 3.3, 8.68], [-6.02, 3.3, 8.52], [-1.47, 6.6, 8.52], [-4.88, 2.11, 8.51], [-2.6, 1.19, 8.51], [-4.88, 4.49, 8.51], [-2.6, 5.41, 8.51], [-0.49, 6.6, 9.87], [-1.01, 3.3, 9.87], [-4.09, 6.6, 10.72], [-3.4, 3.3, 10.72], [-1.48, 3.3, 11.93], [-6.01, 6.61, 11.93], [-3.0, 6.6, 11.94], [-4.48, 3.3, 11.94], [-1.93, 5.38, 11.94], [-5.55, 4.52, 11.94], [-1.93, 1.22, 11.94], [-5.55, 2.08, 11.94], [-3.42, 3.3, 13.16], [-4.07, 0.0, 13.16], [-1.07, 3.3, 14.02], [-0.42, 0.0, 14.02], [-4.49, 0.0, 15.24], [-2.99, 3.3, 15.24], [-5.99, 3.3, 15.24], [-1.5, 0.0, 15.24], [-4.92, 2.08, 15.24], [-2.57, 1.22, 15.24], [-4.92, 4.52, 15.24], [-2.57, 5.39, 15.24], [-0.42, 0.0, 16.46], [-1.07, 3.3, 16.46], [-4.07, 0.0, 17.33], [-3.42, 3.3, 17.33], [-1.5, 3.3, 18.54], [-5.99, 0.0, 18.54], [-2.99, 0.0, 18.54], [-4.49, 3.3, 18.54], [-1.92, 5.39, 18.54], [-5.57, 4.52, 18.54], [-1.92, 1.22, 18.54], [-5.57, 2.08, 18.54], [-3.42, 3.3, 19.76], [-4.07, 0.0, 19.76], [-1.07, 3.3, 20.63], [-0.42, 0.0, 20.63], [-4.49, 0.0, 21.83], [-3.01, 3.3, 21.83], [-5.99, 3.3, 21.83], [-1.48, 0.0, 21.85], [-4.92, 2.09, 21.84], [-2.56, 1.22, 21.85], [-4.92, 4.52, 21.85], [-2.56, 5.38, 21.87], [-0.38, 0.02, 23.06], [-1.06, 3.29, 23.05], [-4.06, 0.04, 23.9], [-3.46, 3.27, 23.92], [-1.49, 3.33, 25.04], [-5.9, 0.01, 25.19], [-2.96, 0.01, 25.11], [-4.42, 3.31, 25.26], [-1.91, 5.38, 25.0], [-5.52, 4.52, 25.25], [-1.84, 1.2, 25.15], [-5.57, 2.14, 25.39], [-3.22, 3.24, 26.36], [-4.01, 0.09, 26.32], [-7.23, 3.3, 7.47], [-6.25, 6.6, 7.46], [-10.55, 6.6, 8.68], [-8.91, 3.3, 8.68], [-0.03, 3.3, 8.52], [-7.46, 6.6, 8.52], [-10.87, 2.11, 8.51], [-8.59, 1.19, 8.51], [-10.87, 4.49, 8.51], [-8.59, 5.41, 8.51], [-6.48, 6.6, 9.87], [-7.0, 3.3, 9.87], [-10.08, 6.6, 10.72], [-9.39, 3.3, 10.72], [-7.47, 3.3, 11.93], [-0.02, 6.61, 11.93], [-8.99, 6.6, 11.94], [-10.47, 3.3, 11.94], [-7.92, 5.38, 11.94], [-11.54, 4.52, 11.94], [-7.92, 1.22, 11.94], [-11.54, 2.08, 11.94], [-9.41, 3.3, 13.16], [-10.06, 0.0, 13.16], [-7.06, 3.3, 14.02], [-6.41, 0.0, 14.02], [-10.48, 0.0, 15.24], [-8.98, 3.3, 15.24], [0.0, 3.3, 15.24], [-7.49, 0.0, 15.24], [-10.91, 2.08, 15.24], [-8.56, 1.22, 15.24], [-10.91, 4.52, 15.24], [-8.56, 5.39, 15.24], [-6.41, 0.0, 16.46], [-7.06, 3.3, 16.46], [-10.06, 0.0, 17.33], [-9.41, 3.3, 17.33], [-7.49, 3.3, 18.54], [0.0, 0.0, 18.54], [-8.98, 0.0, 18.54], [-10.48, 3.3, 18.54], [-7.91, 5.39, 18.54], [-11.56, 4.52, 18.54], [-7.91, 1.22, 18.54], [-11.56, 2.08, 18.54], [-9.41, 3.3, 19.76], [-10.06, 0.0, 19.76], [-7.06, 3.3, 20.63], [-6.41, 0.0, 20.63], [-10.46, 0.0, 21.82], [-9.0, 3.3, 21.83], [-11.97, 3.3, 21.82], [-7.47, 6.6, 21.86], [-10.9, 2.09, 21.83], [-8.54, 1.22, 21.85], [-10.91, 4.52, 21.85], [-8.54, 5.38, 21.85], [-6.4, 0.0, 23.09], [-7.06, 3.3, 23.07], [-9.99, 0.01, 23.88], [-9.44, 3.3, 23.95], [-7.52, 3.34, 25.08], [-11.92, 0.01, 25.12], [-8.98, 0.04, 25.17], [-10.41, 3.32, 25.3], [-7.89, 5.41, 25.2], [-11.53, 4.53, 25.3], [-7.83, 1.21, 25.22], [-11.59, 2.16, 25.33], [-9.22, 3.28, 26.38], [-10.17, 0.18, 26.24], [-9.73, 3.09, 48.54], [-7.67, 5.04, 47.03], [-10.86, 1.88, 47.32], [-9.75, 0.69, 45.97], [-9.63, 3.89, 44.86], [-7.7, 1.75, 43.61], [-8.5, 5.07, 43.58], [-9.63, 6.25, 42.31], [-9.76, 2.95, 41.29], [-7.69, 5.09, 40.01], [-10.9, 1.79, 40.01], [-9.76, 0.63, 38.73], [-9.63, 3.93, 37.71], [-7.7, 1.79, 36.43], [-8.49, 5.09, 36.43], [-9.63, 6.25, 35.15], [-9.76, 2.95, 34.13], [-7.67, 5.1, 32.91], [-10.92, 1.75, 32.92], [-9.77, 0.58, 31.65], [-9.68, 3.85, 30.85], [-7.69, 1.92, 29.59], [-8.43, 5.1, 29.77], [-9.44, 6.2, 28.38], [-1.74, 3.09, 48.54], [-11.67, 5.04, 47.03], [-2.87, 1.88, 47.32], [-1.76, 0.69, 45.97], [-1.64, 3.89, 44.86], [-11.69, 1.75, 43.61], [-0.51, 5.07, 43.58], [-1.65, 6.25, 42.31], [-1.77, 2.95, 41.29], [-11.69, 5.09, 40.01], [-2.92, 1.79, 40.01], [-1.78, 0.63, 38.73], [-1.64, 3.93, 37.71], [-11.69, 1.79, 36.43], [-0.5, 5.09, 36.43], [-1.65, 6.25, 35.15], [-1.77, 2.95, 34.13], [-11.76, 5.08, 32.82], [-2.9, 1.81, 32.8], [-1.82, 0.68, 31.42], [-1.68, 3.99, 30.19], [-11.57, 1.79, 29.39], [-0.23, 5.1, 29.18], [-1.14, 6.33, 27.74], [-5.74, 3.09, 48.54], [-3.68, 5.04, 47.03], [-6.87, 1.88, 47.32], [-5.75, 0.69, 45.97], [-5.63, 3.89, 44.86], [-3.7, 1.75, 43.61], [-4.51, 5.07, 43.58], [-5.64, 6.25, 42.31], [-5.76, 2.95, 41.29], [-3.7, 5.09, 40.01], [-6.91, 1.79, 40.01], [-5.77, 0.63, 38.73], [-5.64, 3.93, 37.71], [-3.71, 1.79, 36.43], [-4.49, 5.09, 36.43], [-5.64, 6.25, 35.15], [-5.76, 2.95, 34.13], [-3.66, 5.06, 32.73], [-6.84, 1.73, 32.84], [-5.68, 0.6, 31.53], [-5.29, 3.91, 30.22], [-3.68, 1.63, 28.52], [-4.66, 5.14, 28.67], [-6.31, 6.23, 27.95]], "relaxed_positions_A": [[-1.24, 3.3, 7.47], [-0.26, 6.6, 7.46], [-4.56, 6.6, 8.68], [-2.92, 3.3, 8.68], [-6.02, 3.3, 8.52], [-1.47, 6.6, 8.52], [-4.88, 2.11, 8.51], [-2.6, 1.19, 8.51], [-4.88, 4.49, 8.51], [-2.6, 5.41, 8.51], [-0.49, 6.6, 9.87], [-1.01, 3.3, 9.87], [-4.09, 6.6, 10.72], [-3.4, 3.3, 10.72], [-1.48, 3.3, 11.93], [-6.01, 6.61, 11.93], [-3.0, 6.6, 11.94], [-4.48, 3.3, 11.94], [-1.93, 5.38, 11.94], [-5.55, 4.52, 11.94], [-1.93, 1.22, 11.94], [-5.55, 2.08, 11.94], [-3.42, 3.3, 13.16], [-4.07, 0.0, 13.16], [-1.07, 3.3, 14.02], [-0.42, 0.0, 14.02], [-4.49, 0.0, 15.24], [-2.99, 3.3, 15.24], [-5.99, 3.3, 15.24], [-1.5, 0.0, 15.24], [-4.92, 2.08, 15.24], [-2.57, 1.22, 15.24], [-4.92, 4.52, 15.24], [-2.57, 5.39, 15.24], [-0.42, 0.0, 16.46], [-1.07, 3.3, 16.46], [-4.07, 0.0, 17.33], [-3.42, 3.3, 17.33], [-1.5, 3.3, 18.54], [-5.99, 0.0, 18.54], [-2.99, 0.0, 18.54], [-4.49, 3.3, 18.54], [-1.92, 5.39, 18.54], [-5.57, 4.52, 18.54], [-1.92, 1.22, 18.54], [-5.57, 2.08, 18.54], [-3.42, 3.3, 19.76], [-4.07, 0.0, 19.76], [-1.07, 3.3, 20.63], [-0.42, 0.0, 20.63], [-4.49, 0.0, 21.85], [-3.01, 3.3, 21.85], [-5.99, 3.3, 21.84], [-1.49, 0.0, 21.86], [-4.93, 2.09, 21.83], [-2.56, 1.22, 21.85], [-4.92, 4.52, 21.85], [-2.56, 5.38, 21.86], [-0.38, 0.02, 23.05], [-1.07, 3.29, 23.05], [-4.06, 0.06, 23.91], [-3.47, 3.26, 23.93], [-1.49, 3.33, 25.06], [-5.9, 0.01, 25.22], [-2.96, 0.01, 25.12], [-4.42, 3.31, 25.27], [-1.92, 5.37, 24.99], [-5.52, 4.53, 25.25], [-1.84, 1.2, 25.14], [-5.58, 2.15, 25.42], [-3.2, 3.24, 26.36], [-4.01, 0.11, 26.33], [-7.23, 3.3, 7.47], [-6.25, 6.6, 7.46], [-10.55, 6.6, 8.68], [-8.91, 3.3, 8.68], [-0.03, 3.3, 8.52], [-7.46, 6.6, 8.52], [-10.87, 2.11, 8.51], [-8.59, 1.19, 8.51], [-10.87, 4.49, 8.51], [-8.59, 5.41, 8.51], [-6.48, 6.6, 9.87], [-7.0, 3.3, 9.87], [-10.08, 6.6, 10.72], [-9.39, 3.3, 10.72], [-7.47, 3.3, 11.93], [-0.02, 6.61, 11.93], [-8.99, 6.6, 11.94], [-10.47, 3.3, 11.94], [-7.92, 5.38, 11.94], [-11.54, 4.52, 11.94], [-7.92, 1.22, 11.94], [-11.54, 2.08, 11.94], [-9.41, 3.3, 13.16], [-10.06, 0.0, 13.16], [-7.06, 3.3, 14.02], [-6.41, 0.0, 14.02], [-10.48, 0.0, 15.24], [-8.98, 3.3, 15.24], [0.0, 3.3, 15.24], [-7.49, 0.0, 15.24], [-10.91, 2.08, 15.24], [-8.56, 1.22, 15.24], [-10.91, 4.52, 15.24], [-8.56, 5.39, 15.24], [-6.41, 0.0, 16.46], [-7.06, 3.3, 16.46], [-10.06, 0.0, 17.33], [-9.41, 3.3, 17.33], [-7.49, 3.3, 18.54], [0.0, 0.0, 18.54], [-8.98, 0.0, 18.54], [-10.48, 3.3, 18.54], [-7.91, 5.39, 18.54], [-11.56, 4.52, 18.54], [-7.91, 1.22, 18.54], [-11.56, 2.08, 18.54], [-9.41, 3.3, 19.76], [-10.06, 0.0, 19.76], [-7.06, 3.3, 20.63], [-6.41, 0.0, 20.63], [-10.46, 0.0, 21.84], [-9.0, 3.3, 21.85], [-11.97, 3.3, 21.83], [-7.47, 6.6, 21.86], [-10.9, 2.09, 21.83], [-8.54, 1.23, 21.84], [-10.91, 4.52, 21.84], [-8.54, 5.38, 21.84], [-6.4, 0.0, 23.09], [-7.07, 3.29, 23.07], [-9.97, 0.01, 23.87], [-9.45, 3.3, 23.95], [-7.52, 3.34, 25.1], [-11.91, 0.03, 25.13], [-8.97, 0.05, 25.17], [-10.41, 3.33, 25.3], [-7.9, 5.42, 25.19], [-11.53, 4.55, 25.31], [-7.82, 1.21, 25.23], [-11.6, 2.19, 25.33], [-9.2, 3.27, 26.38], [-10.18, 0.22, 26.22], [-9.71, 3.08, 48.53], [-7.65, 5.03, 47.02], [-10.84, 1.87, 47.31], [-9.72, 0.68, 45.96], [-9.6, 3.88, 44.85], [-7.67, 1.74, 43.6], [-8.48, 5.06, 43.57], [-9.61, 6.24, 42.3], [-9.73, 2.94, 41.28], [-7.67, 5.08, 40.0], [-10.88, 1.78, 40.0], [-9.74, 0.62, 38.72], [-9.61, 3.92, 37.7], [-7.68, 1.78, 36.42], [-8.46, 5.08, 36.42], [-9.61, 6.24, 35.14], [-9.73, 2.94, 34.12], [-7.63, 5.1, 32.89], [-10.89, 1.75, 32.9], [-9.74, 0.56, 31.66], [-9.65, 3.86, 30.84], [-7.7, 1.9, 29.57], [-8.36, 5.07, 29.77], [-9.4, 6.16, 28.39], [-1.72, 3.08, 48.53], [-11.64, 5.03, 47.02], [-2.85, 1.87, 47.31], [-1.74, 0.68, 45.96], [-1.62, 3.88, 44.85], [-11.67, 1.74, 43.6], [-0.49, 5.06, 43.57], [-1.62, 6.24, 42.3], [-1.75, 2.94, 41.28], [-11.66, 5.08, 40.0], [-2.89, 1.78, 40.0], [-1.75, 0.62, 38.72], [-1.62, 3.92, 37.7], [-11.67, 1.78, 36.42], [-0.48, 5.08, 36.42], [-1.62, 6.24, 35.14], [-1.75, 2.94, 34.12], [-11.71, 5.07, 32.83], [-2.89, 1.81, 32.79], [-1.8, 0.66, 31.43], [-1.65, 4.01, 30.14], [-11.53, 1.76, 29.46], [-0.19, 5.11, 29.13], [-1.1, 6.39, 27.72], [-5.71, 3.08, 48.53], [-3.66, 5.03, 47.02], [-6.84, 1.87, 47.31], [-5.73, 0.68, 45.96], [-5.61, 3.88, 44.85], [-3.68, 1.74, 43.6], [-4.48, 5.06, 43.57], [-5.62, 6.24, 42.3], [-5.74, 2.94, 41.28], [-3.68, 5.08, 40.0], [-6.89, 1.78, 40.0], [-5.74, 0.62, 38.72], [-5.61, 3.92, 37.7], [-3.68, 1.78, 36.42], [-4.47, 5.08, 36.42], [-5.62, 6.24, 35.14], [-5.74, 2.94, 34.12], [-3.62, 5.05, 32.74], [-6.8, 1.73, 32.82], [-5.64, 0.61, 31.5], [-5.25, 3.88, 30.19], [-3.66, 1.6, 28.59], [-4.59, 5.15, 28.68], [-6.29, 6.18, 27.94]], "largest_force_eV_per_A": 0.035}, "run_times": ["structure search with the learned potential PET-MAD and D3 (216 atoms): 577 s on 16 vCPUs (AMD EPYC).", "r²SCAN+rVV10 potentials and edges of a bulk crystal in our DFT code, 2 runs (8 to 12 atoms): 5 to 10 s each on 16 vCPUs (AMD EPYC, Intel Xeon).", "HSE06 band edges of a bulk crystal in our DFT code, 2 runs (8 to 12 atoms): 9 to 15 s each on 16 vCPUs (AMD EPYC, Intel Xeon).", "r²SCAN+rVV10 relaxation of a slab in our DFT code, 3 runs (72 to 216 atoms): 75 to 1,507 s each on 16 vCPUs (AMD EPYC, Intel Xeon).", "r²SCAN+rVV10 single point of a slab in our DFT code, 3 runs (72 to 216 atoms): 37 to 224 s each on 16 vCPUs (AMD EPYC)."]}